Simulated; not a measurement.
{"formula": "CrGeSe3", "space_group": "R-3", "property": "Bader charges", "method": {"name": "r²SCAN+rVV10, with Bader's analysis of the density", "program": "our DFT code", "known_error": "In our tests on over 100 crystals, our DFT code's and VASP's mean charges of an element differed by 0.01 e in the median, and by about 0.3 e at most, in perchlorates, where our DFT code's match a calculation with all the electrons."}, "notes": ["A Bader charge is not an oxidation state: in a salt it's usually smaller, and in an alloy it also counts how the atoms share the space.", "Our own script averages the atoms' charges, and gives any maximum of the density on a bond between two like atoms of a non-metal or metalloid to those atoms.", "The remaining notes are on the crystal's structure and ground state.", "Without a U, the gap in r²SCAN+rVV10 of a compound with moments on an open d shell can be several times too narrow.", "r²SCAN+rVV10 can choose the wrong magnetic order, or give one to a crystal that really has none."], "values": {"mean_charges_e": {"Cr": 1.25, "Ge": 0.74, "Se": -0.66}, "mean_basin_volumes_Å3": {"Cr": 11.1, "Ge": 16.2, "Se": 28.4}}, "structure": {"cell": {"a": 6.327, "c": 19.471}, "sites": [["Cr", "6c", 0, 0, 0.1661], ["Ge", "6c", 0, 0, 0.4401], ["Se", "18f", 0.0022, 0.3693, 0.4169]], "relaxed_in": "r²SCAN+rVV10", "starting_structure": "a guess, made by putting other elements into another crystal's structure, and relaxing or resizing it with learned potentials"}, "ground_state": {"method": "r²SCAN+rVV10", "program": "our DFT code", "energy_above_hull_meV_per_atom": 0, "magnetic_order": "ferromagnetic"}, "run_times": {"this_property": ["Our DFT code, r²SCAN+rVV10 single point with Bader charges (10 atoms, 256 k-points, spin-polarised): 27 s on 16 vCPUs (AMD EPYC)."]}}